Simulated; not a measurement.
{"formula": "GdTc4Ge2", "space_group": "Cmmm", "property": "orbital make-up of the electronic states", "method": {"name": "r²SCAN, with Löwdin's projections of the states", "program": "our DFT code", "known_error": "In our tests on 61 crystals, our DFT code and VASP agreed within 0.05 eV on a centre and 1 point on a share nine times in ten, but another choice of orbitals often changes a share by 10 to 60% of itself, and typically moves a centre by 0.1 eV, or by 0.3 for an early metal's d and 0.7 for a metal's p."}, "notes": ["Our DFT code projects the states on free atoms' orbitals, made orthogonal by Löwdin's method, and our own script averages over energy, so counts and shares are approximate.", "A shell's centre is the mean energy of the middle 80% of its filled states, over all its element's atoms, and its marks are the means around their 10% and 90% points. Its count includes its share of the bonds, so a formally empty shell has one too.", "r²SCAN puts Gd's filled 4f states about 3 eV too high, and its empty ones too low.", "Energies are from the Fermi level, and states are counted down to −12 eV, or −17 for Gd 5d, Ge 4s and Ge 4p. A shell may have gaps between its marks, so its centre is a mean and needn't be a level. Weight in a distant band can pull a mark far out, and the centre too.", "Densities of states are of both spins, and are converged to about 5%, except beside narrow peaks and in dips. Those at the Fermi level are averaged over about 0.1 eV, so beside a steep edge they take in its tail.", "The rest of the states lies in shells that aren't named, such as most elements' outer s, or in no orbital, as between the atoms. Most metals' empty p shells aren't projected on, so their neighbours' counts and shares take in part of that weight.", "The d shell of Gd is wide enough to take in part of the neighbours' states, so its weight in the filled states and at the Fermi level can be too high.", "These states are calculated without spin–orbit coupling, which would split Gd 4f.", "The remaining notes are on the crystal's structure and ground state.", "r²SCAN can choose the wrong magnetic order in a metal."], "caution": "The crystal's structure or ground state is in some doubt; see the notes after the results.", "values": {"filled_shells": {"Gd 5d": {"electrons_per_atom": 2.1, "centre_eV": -2.43, "lower_mark_eV": -7.6, "upper_mark_eV": -0.4}, "Gd 4f": {"electrons_per_atom": 7.1, "centre_eV": -5.32, "lower_mark_eV": -5.4, "upper_mark_eV": -5.2}, "Tc 4d": {"electrons_per_atom": 6.1, "centre_eV": -2.63, "lower_mark_eV": -4.8, "upper_mark_eV": -0.7}, "Ge 4s": {"electrons_per_atom": 1.3, "centre_eV": -9.18, "lower_mark_eV": -10.6, "upper_mark_eV": -4.5}, "Ge 4p": {"electrons_per_atom": 3.0, "centre_eV": -3.23, "lower_mark_eV": -6.1, "upper_mark_eV": -0.8}}, "states_at_the_fermi_level_per_eV_per_atom": 0.66, "mean_states_per_eV_per_atom_in_ranges_from_the_fermi_level": {"−1.5 to 0 eV": 0.95, "−0.3 to 0 eV": 0.73, "0 to 0.3 eV": 0.55, "0 to 1.5 eV": 0.44}, "shares_at_the_fermi_level_percent": {"Tc 4d": 68, "Ge 4p": 13, "Gd 5d": 8, "Ge 4s": 1, "Gd 4f": 1, "the rest": 9}, "states_at_the_fermi_level_per_eV_per_atom_of_its_element": {"Gd 5d": 0.38, "Gd 4f": 0.042, "Tc 4d": 0.79, "Ge 4s": 0.023, "Ge 4p": 0.29}}, "structure": {"cell": {"a": 4.129, "b": 14.201, "c": 4.101}, "sites": [["Gd", "2a", 0, 0, 0], ["Tc", "4i", 0, 0.301, 0], ["Tc", "4j", 0, 0.1958, 0.5], ["Ge", "4j", 0, 0.412, 0.5]], "relaxed_in": "r²SCAN", "starting_structure": "a guess, made by putting other elements into another crystal's structure, and relaxing or resizing it with learned potentials"}, "ground_state": {"method": "r²SCAN", "program": "our DFT code", "energy_above_hull_meV_per_atom": 0, "magnetic_order": "antiferromagnetic", "kind_of_order_is_decided_in_this_method": false}, "notes_on_the_results": {"notes": ["Within 1.5 eV of the Fermi level the density of states, per eV and atom and averaged over about 0.1 eV, is highest (1.63) at −1.35 eV. It stays above half of that from −2.68 to −0.78 eV, which reaches beyond those 1.5 eV. Within 1.5 eV of the Fermi level it is lowest (0.29) at +0.90 eV.", "The remaining notes are on the crystal's structure and ground state.", "The magnetic order is undecided, since the lowest states are too close to rank with confidence."]}, "run_times": {"this_property": ["Our DFT code, r²SCAN single point with density of states (14 atoms, 405 k-points, 2,312-point k-mesh for the density of states, spin-polarised): 2.5 min on 16 vCPUs (Intel Xeon)."]}}